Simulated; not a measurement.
{"what": "One Kr atom of 50 eV hits fluorinated monoclinic HfO₂(-111), with 18.3 F per nm², along the normal, as an ion from a plasma would", "aimed_at": "a point 0.1 Å from the highest Hf atom", "series": "Other records change one of the energy, the projectile, the angle, the aim and the surface.", "method": "Born–Oppenheimer dynamics on r²SCAN forces from plane-wave PAW DFT in VASP, at a cutoff of 400 eV, with the PAW files F_GW_new, Hf_sv_GW, O_GW_new and Kr_GW, the Γ point, Gaussian smearing of 0.08 eV and no dipole correction. Our script moved the atoms by velocity Verlet, with a varying time step. The slab was relaxed in r²SCAN, to forces of 0.04 eV/Å, and starts at rest, with no thermal or zero-point motion. The Kr arrives as a neutral atom with 50 eV far from the surface, and stands for an ion that has been neutralised on its way in. The atoms at the slab's back are on weak springs, with friction and a mass of at least 16 daltons, so that they take up the shock as a deep solid would. Atoms over 4.6 Å to the side of the first contact have a weaker friction, which takes up what would have spread sideways, unless the projectile has touched them or they're off their sites. Spin-polarised states are tried as atoms come loose. They're also tried every 70 steps while a bond is broken. From 115 fs on, up to 32 more trials come every four steps while a recoil of B, C, N, O, S, Se, Mo or W that has been torn from its bonds has no moment, or has come back with a high spin (when a lower one is tried), and up to 20 of them every ten steps while a bond is broken and there's no spin. A torn recoil counts as loose. If a trial's state is lower, and the atom or group that gains the moment is loose, that gets the difference back as motion, having been pulled back by too high a state. Otherwise the difference is lost. Whatever comes clear of the slab is taken out of the cell, and its energy is corrected for the rest of its way by calculating it and the slab apart. The run ends 60 fs after the last atom had 1 eV or was on its way out, or at a limit of time or steps. It goes on for up to 510 fs after the hardest collision while a halogen, or a projectile heavier than He, is driven in and most of the energy is potential, since it may then rebound. If a bond has changed, an atom other than H is over 2 Å from its place, or the slab has gained or lost an atom, it's then relaxed with its back held, which is a sudden quench.", "surface": "The slab was cut from the bulk crystal, with 3 trilayers, of which the lowest is held. Some of the top layer's O were each exchanged for two F, at places that were sought with the learned potential PET-MAD and ranked in r²SCAN+rVV10. That layer is an oxyfluoride, with about a quarter of the F below the surface. Its back has the same ending, which is held too. The cell is Hf₃₆O₄₈F₄₈, over 131 Å², and 10.8 Å thick. Here only 45 atoms count as its back, and the rest are free.", "known_errors": "This is one trajectory, and no yield or mean. The first collision changes smoothly with the aim and the energy, but what leaves and what damage stays can change wholly with a shift of a few tenths of an Å, as a real surface's vibrations would bring. The surface is undamaged, where one under a plasma is soon disordered. The electrons stay in their ground state, so an ion's neutralisation energy and any heating of the electrons are left out. Along the part of its path that lies no more than 1 Å outside the slab, Lindhard and Scharff's formula puts the projectile's loss to them at 1.5 eV (3% of its energy), which is only a rough guide for so slow an atom, and ignores the slab's gap, which should lessen it. The usual cells' sizes and frictions were tested with the learned potential NEP89 and a ZBL repulsion, on 780 impacts of Ar at 25 to 75 eV on 13 surfaces, against cells of about 800 to 1,500 atoms, which for the amorphous ones were wider but no deeper. The projectile's fate was the same in 97%, and the energy that it kept differed by a mean 0.4% of the impact's. Where either cell lost an atom off its top, both lost as many in about 70%. The counts of broken bonds differed by 28% of their mean. This sort of impact hasn't been checked against measurements.", "depths": "Depths count down from the host's top, which is the highest atom of its own elements in the slab at rest, outside any loose molecule, and are negative above that. Bonds are judged by distance.", "first_atoms_near_the_line_of_flight_in_r²SCAN": [{"atom": "F", "depth_Å": -1.78, "off_the_line_by_Å": 0.54, "bonded_to": "1 Hf", "its_shortest_bond_Å": 1.88, "Bader_charge_e": -0.63}, {"atom": "Hf", "depth_Å": 0.0, "off_the_line_by_Å": 0.1, "bonded_to": "3 O and 5 F", "its_shortest_bond_Å": 1.88, "Bader_charge_e": 2.75}, {"atom": "F", "depth_Å": 0.72, "off_the_line_by_Å": 1.97, "bonded_to": "3 Hf", "its_shortest_bond_Å": 2.18, "Bader_charge_e": -0.79}, {"atom": "O", "depth_Å": 1.71, "off_the_line_by_Å": 1.31, "bonded_to": "3 Hf", "its_shortest_bond_Å": 2.05, "Bader_charge_e": -1.29}], "the_trajectory_in_r²SCAN": {"fs": 455, "steps": 189, "the_projectile's_greatest_depth_Å": -1.44, "its_closest_approaches_Å": {"F": 1.6, "Hf": 1.83, "O": 2.22}, "falls_to_a_lower_electronic_state": ["0.12 eV at 94 fs, of which 0.09 went back into motion"], "what_came_clear": [{"what": "F", "through": "the top", "clear_after_fs": 150, "from_depths_Å": [-1.0], "kinetic_energy_far_away_eV": 1.37, "degrees_from_the_normal": 39, "cost_of_the_rest_of_its_way_when_taken_out_eV": 0.15}, {"what": "Kr", "through": "the top", "clear_after_fs": 200, "kinetic_energy_far_away_eV": 4.22, "degrees_from_the_normal": 28, "turned_by_degrees": 152, "cost_of_the_rest_of_its_way_when_taken_out_eV": 0.02}], "greatest_kinetic_energy_of_one_of_the_slab's_atoms_eV": {"O": {"in_the_trajectory": 1.42, "from_a_head-on_collision_of_two_free_atoms": 26.92}, "Hf": {"in_the_trajectory": 13.59, "from_a_head-on_collision_of_two_free_atoms": 43.48}, "F": {"in_the_trajectory": 19.83, "from_a_head-on_collision_of_two_free_atoms": 30.13}}, "where_the_energy_is_at_the_end_eV": {"the_motion_of_all_that_left": 5.59, "the_motion_of_all_that_stayed": 9.97, "potential_energy": 16.75, "taken_up_by_friction": 18.26, "lost_in_changes_of_electronic_state": 0.03, "lost_by_the_total's_error": -0.6}, "some_steps": {"columns": ["fs", "the projectile's depth, Å", "its kinetic energy, eV", "its nearest atom, Å", "the slab's kinetic energy, eV", "the potential energy, eV"], "rows": [[1.2, -5.05, 50.01, "F 3.32", 0.0, -0.01], [7.3, -4.4, 49.85, "F 2.68", 0.0, 0.16], [13.4, -3.75, 48.01, "F 2.07", 0.07, 1.91], [19.8, -3.11, 38.04, "F 1.63", 2.8, 9.2], [27.6, -2.47, 23.32, "F 1.86", 18.13, 8.61], [36.5, -1.88, 16.27, "Hf 2.02", 16.97, 16.87], [43.8, -1.55, 5.79, "Hf 1.83", 25.11, 19.24], [55.0, -1.46, 2.33, "Hf 2.15", 29.6, 18.23], [102.1, -2.4, 3.48, "F 2.50", 18.25, 27.14], [125.1, -2.97, 3.94, "F 2.55", 16.24, 27.76], [144.7, -3.49, 4.17, "F 3.02", 14.94, 27.54], [186.0, -4.63, 4.24, "F 3.51", 12.54, 25.76], [226.6, null, null, null, 12.1, 24.25], [433.5, null, null, null, 10.29, 17.32]]}}, "the_hardest_collision": {"about": "The step with the greatest force on the projectile, before anything had left. Its potential energy counts from the slab at rest and the projectile far away, and is a single point in each method on r²SCAN's structures.", "fs": 43.8, "depth_Å": -1.55, "nearest_atom": "Hf", "distance_Å": 1.83, "r²SCAN_force_eV_per_Å": 41.4, "the_projectile's_kinetic_energy_eV": 5.79, "potential_energy_eV": {"r²SCAN": 19.23, "r²SCAN+rVV10": 18.93, "PBEsol": 18.19, "RPBE": 20.25}, "the_methods'_spread": "2.06 eV, which is 4% of the impact's energy"}, "afterwards": {"about": "The slab was relaxed in r²SCAN to forces of 0.06 eV/Å, which can leave a few tenths of an eV of strain. The lasting energy is that of this slab, and of each atom or group that was taken out, relaxed and at rest, over the untouched slab's and the free projectile's. The other methods' are single points on r²SCAN's structures.", "lasting_energy_eV (negative is downhill)": {"r²SCAN": 7.93, "r²SCAN+rVV10": 8.04, "PBEsol": 8.0, "RPBE": 7.36}, "methods_on_its_sign": "they agree", "starting_places_with_no_like_atom_within_1_Å": "1 O and 4 F", "net_moment_before_and_after_μB": [0.0, 1.0], "the_furthest_moves_of_over_1_Å": ["F from 0.24 0.48 1.78 to 1.25 1.77 -0.25", "F from 1.21 1.55 -0.72 to 1.48 0.44 -2.20", "F from 0.81 -4.17 0.96 to -0.16 -3.72 1.42", "O from 1.05 -0.79 -1.71 to 0.89 -1.87 -1.61", "F from 1.49 -3.29 -1.08 to 1.75 -3.42 -0.05"]}, "starting_structure": {"about": "36 atoms at and beneath the first contact, relaxed in r²SCAN. All places are in Cartesian Å, with x and y from the aim, and z from the host's top. The line of flight crosses x = y = 0 at z = 0.00.", "cell": [[11.87, 0.0, 0.0], [-4.945, 11.033, 0.0], [0.0, 0.0, 24.8]], "r²SCAN_gap_on_these_k-points_eV": 5.22, "atoms": ["F 0.24 0.48 1.78", "F 3.10 1.10 1.19", "F -3.17 -2.58 1.19", "F 1.48 3.19 0.96", "F 0.81 -4.17 0.96", "F -2.21 0.02 0.89", "F 1.67 -1.21 0.64", "F -3.94 2.47 0.64", "F -1.04 2.16 0.33", "Hf -0.09 -0.03 0.00", "O -0.93 -1.87 -0.09", "Hf -3.02 -1.43 -0.29", "Hf 3.25 2.25 -0.29", "Hf 0.15 3.62 -0.48", "Hf -0.51 -3.74 -0.48", "F 1.21 1.55 -0.72", "Hf 2.80 -1.57 -0.98", "Hf -2.80 2.10 -0.98", "F 1.49 -3.29 -1.08", "F -4.12 0.39 -1.08", "F 2.15 4.07 -1.09", "O 3.69 0.29 -1.21", "O -2.58 -3.39 -1.21", "O -1.92 3.96 -1.21", "O -1.66 0.37 -1.43", "O 1.05 -0.79 -1.71", "O 0.15 3.21 -2.42", "O -3.30 -1.43 -2.73", "O 2.96 2.24 -2.73", "O -2.52 2.19 -3.08", "O 3.09 -1.49 -3.08", "O -0.92 -1.66 -3.54", "Hf -2.02 0.13 -3.55", "Hf 1.03 -1.03 -3.77", "O -0.07 0.76 -3.78", "Hf 1.22 2.31 -3.97"]}, "run_times": ["r²SCAN relaxation in VASP (132 atoms): 1,731 s on 32 vCPUs (AMD EPYC).", "single points of a free atom or molecule in VASP, in several spin states (r²SCAN), 2 runs (1 atoms): 33 to 80 s each on 16 vCPUs (AMD EPYC).", "a leg of a r²SCAN trajectory in VASP, 9 runs (133 atoms): 1,943 to 9,347 s each on 32 vCPUs (AMD EPYC, Intel Xeon).", "r²SCAN relaxation in VASP, after an impact (131 atoms): 6,218 s on 32 vCPUs (AMD EPYC).", "single points in VASP (r²SCAN, r²SCAN+rVV10, PBEsol, RPBE), 3 runs (131 to 133 atoms): 383 to 1,145 s each on 32 vCPUs (AMD EPYC).", "single points of a free atom or molecule in VASP, in several spin states (r²SCAN, r²SCAN+rVV10, PBEsol, RPBE), 2 runs (1 atoms): 46 to 267 s each on 16 vCPUs (AMD EPYC).", "r²SCAN single point in VASP, with Bader's charges by critic2 (132 atoms): 262 s on 32 vCPUs (AMD EPYC)."]}